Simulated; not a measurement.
{"series": "Pairs of Li on a site of Al with a defect on a site of Al in wurtzite AlN, at the charge -2", "what_changes": "the partner", "about": "These values are gathered from the members' own records, and the series may have further members that aren't given here. A pair of members is compared in the methods that have both. The methods disagree on it if two put it in opposite orders, each by more than any stated margin, and it's otherwise too close to tell if one is within that margin. Signs are counted likewise. A percentage is null where the mean size is within the margin. Agreement between methods doesn't show that they're right.", "quantities": [{"quantity": "the relaxation volume with the Fermi level tied to the valence band's edge, in Å³", "methods_and_checks": ["Plane-wave PAW DFT, from supercells' stresses, with each method on its own lattice. Against measurements, and as a share of their mean size, HSE06 missed the volumes of 12 dopants in Si, Ge, GaAs and diamond by 20% on average, the pressure shifts of 16 levels in Si, Ge, GaAs and InP by 19%, and the traceless dipoles of 6 defects in Si and diamond by 26%, with every clear sign right. Most of those levels' shifts are largely the band's own. No other host was checked, and so no oxide or nitride."], "members": [{"member": "B on a site of Al", "HSE06": -6.2, "DD-r²SCAN": -5.9, "r²SCAN": -6.1}, {"member": "Be on a site of Al", "note": "In the search this pair lay above its separated parts at every Fermi level, so it isn't bound, and would last only while they can't move.", "HSE06": 0.3, "DD-r²SCAN": 0.4, "r²SCAN": 0.0}, {"member": "Ca on a site of Al", "HSE06": 15.3, "DD-r²SCAN": 15.2, "r²SCAN": 14.9}, {"member": "Li on a site of Al", "note": "In the search this pair lay above its separated parts at every Fermi level, so it isn't bound, and would last only while they can't move.", "HSE06": 7.8, "DD-r²SCAN": 7.7, "r²SCAN": 7.2}, {"member": "Mg on a site of Al", "note": "In the search this pair lay above its separated parts at every Fermi level, so it isn't bound, and would last only while they can't move.", "HSE06": 8.9, "DD-r²SCAN": 8.8, "r²SCAN": 8.5}, {"member": "Ti on a site of Al", "HSE06": 8.0, "DD-r²SCAN": 8.1, "r²SCAN": 7.8}, {"member": "Y on a site of Al", "HSE06": 15.8, "DD-r²SCAN": 15.9, "r²SCAN": 15.8}, {"member": "Zn on a site of Al", "note": "In the search this pair lay above its separated parts at every Fermi level, so it isn't bound, and would last only while they can't move.", "HSE06": 8.2, "DD-r²SCAN": 8.0, "r²SCAN": 7.5}], "agreement": {"margin": 0.7, "all methods": {"on_each_member's_sign": {"agree": 7, "disagree": 0, "too_close_to_tell": 1}, "on_each_pair's_order": {"agree": 22, "disagree": 0, "too_close_to_tell": 6}}, "DD-r²SCAN against HSE06": {"on_each_member's_sign": {"agree": 7, "disagree": 0, "too_close_to_tell": 1}, "on_each_pair's_order": {"agree": 22, "disagree": 0, "too_close_to_tell": 6}, "mean_difference": 0.0125, "mean_absolute_difference_as_percent_of_the_mean_size": 1.6, "mean_absolute_difference_in_changes_between_members_as_percent_of_their_mean_size": 2.3}, "r²SCAN against HSE06": {"on_each_member's_sign": {"agree": 7, "disagree": 0, "too_close_to_tell": 1}, "on_each_pair's_order": {"agree": 22, "disagree": 0, "too_close_to_tell": 6}, "mean_difference": -0.312, "mean_absolute_difference_as_percent_of_the_mean_size": 3.8, "mean_absolute_difference_in_changes_between_members_as_percent_of_their_mean_size": 4.0}}}]}